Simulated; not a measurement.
{"series": "Pairs of In on a site of Hf with a defect on a site of O in monoclinic HfO2, at the charge +1", "what_changes": "the partner", "about": "These values are gathered from the members' own records, and the series may have further members that aren't given here. A pair of members is compared in the methods that have both. The methods disagree on it if two put it in opposite orders, each by more than any stated margin, and it's otherwise too close to tell if one is within that margin. Signs are counted likewise. A percentage is null where the mean size is within the margin. Agreement between methods doesn't show that they're right.", "quantities": [{"quantity": "the relaxation volume with the Fermi level tied to the conduction band's edge, in Å³", "methods_and_checks": ["Plane-wave PAW DFT, from supercells' stresses, with each method on its own lattice. Against measurements, and as a share of their mean size, HSE06 missed the volumes of 12 dopants in Si, Ge, GaAs and diamond by 20% on average, the pressure shifts of 16 levels in Si, Ge, GaAs and InP by 19%, and the traceless dipoles of 6 defects in Si and diamond by 26%, with every clear sign right. Most of those levels' shifts are largely the band's own. No other host was checked, and so no oxide or nitride."], "members": [{"member": "F on a site of O", "HSE06": 3.7, "DD-r²SCAN": 4.2, "HSEsol": 4.2}, {"member": "N on a site of O", "HSE06": 5.2, "DD-r²SCAN": 6.2, "r²SCAN": 6.4}, {"member": "S on a site of O", "HSE06": 9.5, "DD-r²SCAN": 10.2, "r²SCAN": 10.4}, {"member": "a vacancy of O", "HSE06": 1.8, "DD-r²SCAN": 2.5, "r²SCAN": 2.5, "HSEsol": 2.9}], "agreement": {"margin": 0.7, "all methods": {"on_each_member's_sign": {"agree": 4, "disagree": 0}, "on_each_pair's_order": {"agree": 6, "disagree": 0}}, "DD-r²SCAN against HSE06": {"on_each_member's_sign": {"agree": 4, "disagree": 0}, "on_each_pair's_order": {"agree": 6, "disagree": 0}, "mean_difference": 0.725, "mean_absolute_difference_as_percent_of_the_mean_size": 14.4, "mean_absolute_difference_in_changes_between_members_as_percent_of_their_mean_size": 6.1}, "r²SCAN against HSE06": {"on_each_member's_sign": {"agree": 3, "disagree": 0}, "on_each_pair's_order": {"agree": 3, "disagree": 0}, "mean_difference": 0.933, "mean_absolute_difference_as_percent_of_the_mean_size": 17.0, "mean_absolute_difference_in_changes_between_members_as_percent_of_their_mean_size": 6.5}, "HSEsol against HSE06": {"on_each_member's_sign": {"agree": 2, "disagree": 0}, "on_each_pair's_order": {"agree": 1, "disagree": 0}, "mean_difference": 0.8, "mean_absolute_difference_as_percent_of_the_mean_size": 29.1, "mean_absolute_difference_in_changes_between_members_as_percent_of_their_mean_size": 31.6}}}]}